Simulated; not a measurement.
{"formula": "LaAu2(SO4)4", "space_group": "C2/m", "property": "effective masses", "method": {"name": "r²SCAN without spin–orbit coupling or phonons, as the bare bands' conductivity masses, averaged over each edge's carriers at 300 K", "program": "The DFT code and BoltzTraP2 26.3.1", "known_error": "We have no test on magnets or on bands as narrow as its electrons' and holes', whose masses depend strongly on the functional, and whose real carriers often hop as small polarons."}, "notes": ["A carrier's mass is the harmonic mean over directions.", "The distance to the next band is the least at one k-point, among the states within 0.1 eV of the edge.", "A density-of-states mass is that of one band with both spins which would hold as many carriers.", "Spin–orbit coupling on its heavy atoms can change the masses markedly.", "The moments are held in their order, which a real crystal may have lost at 300 K. Another order, even of nearly the same energy, can halve or double a heavy mass.", "Values are capped at 50 mₑ. A heavier mass is only rough, and the interpolation's noise can make it far too light.", "Coordinates of k are in the reciprocal axes of the conventional cell.", "The remaining notes are on the crystal's structure and ground state.", "r²SCAN can choose the wrong magnetic order, or give one to a crystal that really has none."], "caution": "Some of these results are doubtful; see the notes after them.", "structure": {"cell": {"a": 9.143, "b": 9.056, "c": 8.73, "beta": 108.98}, "sites": [["La", "2a", 0, 0, 0], ["Au", "2c", 0, 0, 0.5], ["Au", "2d", 0, 0.5, 0.5], ["S", "8j", 0.1683, 0.2519, 0.736], ["O", "8j", 0.0246, 0.3502, 0.675], ["O", "8j", 0.1397, 0.1632, 0.8626], ["O", "8j", 0.1795, 0.1589, 0.6001], ["O", "8j", 0.1934, 0.1572, 0.207]], "relaxed_in": "r²SCAN", "starting_structure": "a guess, made by putting other elements into another crystal's structure, and relaxing or resizing it with learned potentials"}, "values": {"electron_mass_mₑ": 10, "electron_masses_by_direction_mₑ": {"along b": 4.8, "at 8° from c": 13, "at 8° from the normal to the bc plane": "over 50"}, "electron_density_of_states_mass_mₑ": 13, "effective_density_of_conduction_states_at_300_K_per_cm3": 1.1e+21, "conduction_bottom_at": "zone-boundary point k = (0.5, 0.5, −0.5)", "distance_to_the_next_conduction_band_of_its_spin_eV": 0.16, "distance_to_the_conduction_bottom_of_the_other_spin_eV": 0.0, "hole_mass_mₑ": 7.1, "hole_masses_by_direction_mₑ": {"at 11° from [101]": 5.0, "along b": 5.2, "at 8° from [10−1]": 35}, "hole_density_of_states_mass_mₑ": 3.7, "effective_density_of_valence_states_at_300_K_per_cm3": 1.8e+20, "valence_top_at": "zone-boundary point k = (1, 0, −0.5)", "distance_to_the_next_valence_band_of_its_spin_eV": 1.39, "distance_to_the_valence_top_of_the_other_spin_eV": 1.43}, "ground_state": {"method": "r²SCAN", "program": "dft", "energy_above_hull_meV_per_atom": 3, "magnetic_order": "ferromagnetic", "kind_of_order_is_decided_in_this_method": false}, "notes_on_the_results": {"notes": ["Electrons, whose edge lies at the zone-boundary point k = (0.5, 0.5, −0.5): 4.79 mₑ along b, 12.9 at 8° from c and 160 at 8° from the normal to the bc plane, with a harmonic mean of 10.3. Their density-of-states mass, that of one band with both spins which would hold as many carriers as all their valleys do, is 12.7 mₑ. At the edge's own wavevector, the next band of its spin lies 2.56 eV higher. Among the states within 0.1 eV of the edge, that vertical distance falls to about 0.16 eV. The other spin's edge lies at about the same level.", "The gap of these bands, 0.85 eV, is well under HSE06's, 2.04, so their edges may be other states than the real ones, or have other shapes.", "The remaining notes are on the crystal's structure and ground state.", "The magnetic order is undecided, since the lowest states are too close to rank with confidence.", "The gap depends on the order: in r²SCAN and on the same k-points, another state, with opposed spins and no net moment, has a gap that is 0.05 eV wider.", "Without a U, the gap in r²SCAN of a compound with moments on an open d shell can be several times too narrow."]}, "run_times": {"this_property": ["r²SCAN single point with band energies, 4 runs (23 atoms, 128 k-points, spin-polarised): from 23 s (bands at 54 k-points) to 52 s (bands at 320 k-points) on 16 vCPUs (AMD EPYC), summing to 2.8 min.", "BoltzTraP2, band interpolation and Boltzmann transport (23 atoms, 4 bands, 301 irreducible k-points): 4 s on 4 vCPUs (AMD EPYC).", "Together these used 45 vCPU-minutes."]}}